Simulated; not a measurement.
{"formula": "RbLa(NH2)4", "space_group": "C2/c", "property": "effective masses", "method": {"name": "r²SCAN without spin–orbit coupling or phonons, as the bare bands' conductivity masses, averaged over each edge's carriers at 300 K", "program": "The DFT code and BoltzTraP2 26.3.1", "known_error": "We have no test on bands as narrow as its holes', whose masses depend strongly on the functional, and whose real carriers often hop as small polarons, while in our tests the electrons' masses of 12 semiconductors were 8% off HSE06's."}, "notes": ["A carrier's mass is the harmonic mean over directions.", "The distance to the next band is the least at one k-point, among the states within 0.1 eV of the edge.", "Coordinates of k are in the reciprocal axes of the conventional cell.", "The remaining notes are on the crystal's structure and ground state.", "The gap in r²SCAN is typically 20 to 30% too narrow, by our tests."], "values": {"electron_mass_mₑ": 0.51, "electron_masses_by_direction_mₑ": {"along b": 0.49, "at 16° from a": 0.51, "at 16° from the normal to the ab plane": 0.54}, "electron_density_of_states_mass_mₑ": 0.5, "effective_density_of_conduction_states_at_300_K_per_cm3": 8.9e+18, "conduction_bottom_at": "Γ", "distance_to_the_next_conduction_band_eV": 1.33, "hole_mass_mₑ": 3.4, "hole_masses_by_direction_mₑ": {"at 2° from a": 2.4, "along b": 3.1, "at 2° from the normal to the ab plane": 7.1}, "hole_density_of_states_mass_mₑ": 3.1, "effective_density_of_valence_states_at_300_K_per_cm3": 1.4e+20, "valence_top_at": "zone-boundary point k = (0, 1, 0)", "distance_to_the_next_valence_band_eV": 0.07}, "structure": {"cell": {"a": 7.496, "b": 17.689, "c": 6.108, "beta": 117.53}, "sites": [["Rb", "4e", 0, 0.1908, 0.25], ["La", "4e", 0, 0.4286, 0.25], ["N", "8f", 0.2119, 0.4546, 0.7079], ["N", "8f", 0.2172, 0.3317, 0.192], ["H", "8f", 0.1387, 0.1572, 0.7736], ["H", "8f", 0.1488, 0.0212, 0.2202], ["H", "8f", 0.1595, 0.3043, 0.0259], ["H", "8f", 0.2144, 0.4218, 0.8472]], "relaxed_in": "r²SCAN", "starting_structure": "a guess, made by putting other elements into another crystal's structure, and relaxing or resizing it with learned potentials"}, "ground_state": {"method": "r²SCAN", "program": "dft", "energy_above_hull_meV_per_atom": 0, "magnetic_order": "none"}, "run_times": {"this_property": ["r²SCAN single point with band energies, 5 runs (28 atoms, 36 k-points): from 11 s (bands at 132 k-points) to 35 s (bands at 320 k-points) on 16 vCPUs (Intel Xeon), summing to 1.9 min.", "BoltzTraP2, band interpolation and Boltzmann transport (28 atoms, 6 bands, 384 irreducible k-points): 5 s on 4 vCPUs (AMD EPYC).", "Together these used 31 vCPU-minutes."]}}